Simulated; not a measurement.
{"property": "local vibrational modes of a defect", "host": "β-Si₃N₄", "formula": "Si3N4", "defect": "C on a site of Si paired with Hf on a site of Si", "symbol": "C_Si–Hf_Si", "charge": "-3", "space_group_of_the_host": "P6_3/m", "series": ["Local modes of C on a site of Si paired with another defect, in β-Si₃N₄", "Local modes of C_Si–Hf_Si in β-Si₃N₄, by charge", "Local modes of C_Si–Hf_Si(-3) across hosts"], "method": "Every value is calculated by DFT, and not measured, in the plane-wave PAW program VASP 6.6.1, and is in the meta-GGA r²SCAN unless it's under another method's name. The cell has 84 sites, on the lattice of r²SCAN in our DFT code, with one mean-value k-point, a cutoff of 500 eV and the PAW files C_GW_new, Hf_sv_GW, N_GW_new and Si. Its charge has a uniform background, and its forces no correction for that. Each run began with a rough one in PBEsol, from neutral atoms, whose mismatch in charge can set off a BRMIX warning there. The form and spin that it starts from were the lowest at this charge in HSE06, in a search of many sites, shapes and spins in our DFT code, on an earlier build, in which this charge is stable for some Fermi levels. That leaves out states whose carrier spreads into the host's bands. Such a search misses a lower form in about 4% of cases. r²SCAN relaxed that start, and moved the light atom (C#1) by ±0.02 Å along three axes. The other force constants began as the perfect supercell's in r²SCAN, with guessed springs for new bonds. Those that a local mode needs were then calculated, by further moves along it, until at least 95% of it lay along calculated moves. That analysis is by our own code. To compare methods, the screened hybrid HSE06 and the GGAs PBEsol and RPBE were each set to relax the defect in that cell, and to move it there along the highest of those modes, up to three (only the highest of a degenerate set), allowing for a small change in their shape. All keep that one lattice. Each method's own would change its values. There is no dispersion term, spin–orbit coupling, temperature or zero-point expansion of the lattice.", "lab_check": "For modes of heavier atoms, r²SCAN passed a check against 45 measured lines in semiconductors, with none in an oxide. It found no mode for one. Its harmonic values of the rest were 2.0% off on average and 9% at worst, and its changes between defects in one host were 8% off, with the right sign in 269 of the 270 that were over 3%. HSE06 was about 2% off, and PBEsol and RPBE 3 to 4% too low. Over both H and heavier atoms, 45 isotope shifts were 4.6% off. Most of the measured lines were read in abstracts, reviews and tables, and no mode in a gap of the host's bands was among them.", "known_error": "In 95 defects in oxides, nitrides and other crystals with wide gaps, a cell of about twice this size changed local modes by 0.5% on average and 2.6% at most, but for one that relaxed otherwise. A 2×2×2 k-mesh changed those of about 120 defects by 0.2% on average and 3% at most. Harder PAW files at 950 eV changed 115 defects' modes by 0.5% on average and 7% at most. Moving every atom changed three defects' by at most 0.2%. A mode near a band's edge can count as local in one cell and not in another, and one can be missed if it's weakly localised, above all in a gap, or if it lies mostly on a displaced neighbour. Under 1,000 cm⁻¹ HSE06's values, which come from its forces, are now and then rough. ", "definitions": "A local mode here lies outside the perfect crystal's phonon bands (over 1% above their top, or in a gap and 2.5% clear of them), and has at least 30% of its kinetic energy on the light atoms and their neighbours. The defect's other atoms may have modes of their own, which are given apart, and only where they were calculated and lie over 2% above the bands. The point group is that of the atoms within about 3 Å of the defect, to 0.05 Å. Modes that it makes degenerate are given as one, at their mean, since the cell's shape and its k-points can split them, and can lower the point group too. Wavenumbers are harmonic unless they're called anharmonic, and are for each element's commonest isotope. Whether a mode shows in infrared absorption or Raman scattering isn't calculated. A light atom's force constants and own wavenumbers are with every other atom held, along its three principal axes, and aren't lines of a spectrum. Its quartiles are those of the wavenumbers among which its kinetic energy along that axis is shared once all atoms move. Inside the host's bands these are rough, since they rest mostly on the perfect crystal's force constants, and are no sharp lines. A small v is a vacancy.", "notes": ["The calculated moves show that the defect has a further mode above the host's bands, higher than any that is listed. It has no value here, as it lies mostly on other atoms, or wasn't calculated in full."], "structure_in_r²SCAN": {"shape": "One C lies between the sites, with 2 N at 1.38 to 1.43 Å and 1 Si at 1.93 Å. One Hf lies 0.75 Å from a 4-fold site of Si, with 5 N at 2.03 to 2.33 Å. A 4-fold site of Si is empty, 1.78 Å from the C and 2.26 Å from the Hf. Those two atoms are 3.17 Å apart.", "point_group": "C1", "atoms_Å": {"C#1": "0.000 0.000 0.000", "N#2": "0.284 -1.156 -0.705", "N#3": "-1.225 0.145 0.723", "Si#4": "1.352 1.292 0.483", "N#5": "2.177 0.635 -0.981", "Hf#6": "-0.539 -2.998 -0.888"}, "largest_force_left_eV/Å": 0.008}, "electrons_in_r²SCAN": {"net_spin_μB": 1, "moments_in_the_atoms'_spheres_μB": {"C#1": 0.35, "N#2": 0.05, "Hf#6": 0.07}, "least_gap_within_one_spin_at_the_k_point_eV": 1.53, "energies_of_other_net_spins_above_it_unrelaxed_eV": {"3 μB": 3.79}}, "top_of_the_host's_phonon_bands_in_r²SCAN": "1121 cm⁻¹, from the force constants of a perfect cell of 168 sites. Those lack the long-range field of the longest longitudinal optical waves, which may lie higher, or in a gap. Without that field a gap among the optical bands can also close, and a mode in it then isn't listed.", "local_modes": [{"r²SCAN_wavenumber_cm⁻¹": 1238, "degeneracy": 1, "lies": "10% above the host's phonon bands", "motion": "It mainly stretches N#2–C#1.", "shares_of_its_kinetic_energy": {"C#1": 0.6, "N#2": 0.31, "N#3": 0.04}, "moves_for_a_longest_of_1": {"C#1": "-0.35 0.74 0.58", "N#2": "-0.01 -0.59 -0.31", "N#3": "0.19 -0.06 -0.13", "N#5": "0.04 0.02 -0.06"}, "changes_of_bonds_with_those_moves": {"C#1–N#2": 1.63, "C#1–N#3": -0.91, "C#1–Si#4": -0.42}, "direction_of_C#1's_move": "55° from the c axis", "isotopes_in_r²SCAN": [{"change": "¹³C in place of ¹²C at C#1", "wavenumber_cm⁻¹": 1209, "shift_cm⁻¹": -28.7}, {"change": "¹⁵N in place of ¹⁴N at N#2", "wavenumber_cm⁻¹": 1225, "shift_cm⁻¹": -12.3}], "by_method_cm⁻¹": {"r²SCAN": 1238, "HSE06": 1279, "PBEsol": 1274, "RPBE": 1251}, "methods'_range_as_%_of_their_mean": 3.3}, {"r²SCAN_wavenumber_cm⁻¹": 1152, "degeneracy": 1, "lies": "3% above the host's phonon bands, but so near them that the longest longitudinal optical waves, which the cell lacks, may reach it", "shares_of_its_kinetic_energy": {"C#1": 0.46, "N#3": 0.36, "N#2": 0.1}, "moves_for_a_longest_of_1": {"C#1": "0.87 0.45 -0.21", "N#2": "-0.21 -0.38 -0.09", "N#3": "-0.51 -0.37 0.51", "Si#4": "-0.05 -0.05 -0.04"}, "changes_of_bonds_with_those_moves": {"C#1–N#2": 0.41, "C#1–N#3": 1.46, "C#1–Si#4": -0.93}, "direction_of_C#1's_move": "78° from the c axis", "isotopes_in_r²SCAN": [{"change": "¹³C in place of ¹²C at C#1", "wavenumber_cm⁻¹": 1133, "shift_cm⁻¹": -19.5}, {"change": "¹⁵N in place of ¹⁴N at N#3", "wavenumber_cm⁻¹": 1139, "shift_cm⁻¹": -13.2}], "by_method_cm⁻¹": {"r²SCAN": 1152, "HSE06": 1181, "PBEsol": 1137, "RPBE": 1127}, "methods'_range_as_%_of_their_mean": 4.6}], "light_atoms_in_r²SCAN": [{"atom": "C#1", "neighbours_Å": {"N#2": 1.383, "N#3": 1.429, "Si#4": 1.932}, "principal_axes": [{"axis": "0.51 -0.61 -0.61", "force_constant_eV/Å²": 48.1, "own_wavenumber_cm⁻¹": 1044, "quartiles_cm⁻¹": [670, 1240, 1240]}, {"axis": "0.75 0.66 -0.02", "force_constant_eV/Å²": 39.3, "own_wavenumber_cm⁻¹": 944, "quartiles_cm⁻¹": [690, 1020, 1150]}, {"axis": "0.41 -0.45 0.79", "force_constant_eV/Å²": 8.9, "own_wavenumber_cm⁻¹": 449, "quartiles_cm⁻¹": [360, 440, 500]}]}], "bonds_by_method_Å": {"mean from C#1 to N#2 and N#3": {"r²SCAN": 1.406, "HSE06": 1.4, "PBEsol": 1.397, "RPBE": 1.407}}, "host_crystal": {"primitive_cell_Å": ["0.0000 0.0000 -2.9061", "3.8027 -6.5865 0.0000", "-7.6055 0.0000 0.0000"], "supercell_matrices": {"84 sites": [[2, 1, 0], [2, -1, -1], [-2, 0, -1]]}}, "run_times": ["r²SCAN relaxation, force constants and local modes, in VASP, in the small cell (84 atoms): 3,202 s on 16 vCPUs (AMD EPYC).", "HSE06 relaxation and displacements, in VASP, in the small cell (84 atoms): 1,864 s on 32 vCPUs (AMD EPYC).", "PBEsol relaxation and displacements, in VASP, in the small cell (84 atoms): 833 s on 16 vCPUs (AMD EPYC).", "RPBE relaxation and displacements, in VASP, in the small cell (84 atoms): 966 s on 16 vCPUs (AMD EPYC).", "r²SCAN single point at another spin, in VASP, in the small cell (84 atoms): 105 s on 16 vCPUs (AMD EPYC)."]}